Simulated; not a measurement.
{"property": "nucleation of a metal on a surface: a small cluster, flat against heaped", "metal": "Zn", "atoms": 2, "substrate": "α-cristobalite SiO₂(101) with 4.9 F per nm²", "series": ["Zn clusters on α-cristobalite SiO₂(101) with 4.9 F per nm², by the number of atoms", "Clusters of 2 atoms on α-cristobalite SiO₂(101) with 4.9 F per nm², by the metal", "Clusters of 2 Zn atoms, by the substrate"], "slab": "The slab was cut from the bulk crystal, with two sheets of tetrahedra. Its lowest layers are held at the bulk's places, and their cut bonds are capped with H. Its top was annealed with the learned potential PET-MAD-S 1.6, and r²SCAN+rVV10 then chose among several forms. Its cell has 104 atoms.", "method": "Plane-wave PAW DFT, with a dipole correction, a 2×2 k-mesh and 0.03 eV of Gaussian smearing, from which the energies are extrapolated to none. r²SCAN+rVV10 (cutoff 570 eV) chose the structures. PBEsol (510 eV) and rev-vdW-DF2 (510 eV) relaxed those again wherever they give a value, with no wider search. All are on r²SCAN+rVV10's lattice. HSE06+D3(BJ) (510 eV) gives single points on r²SCAN+rVV10's structures. In the DFT code each final energy had a search for lower electronic states with collinear spins, which doesn't try every magnetic order. There is no spin–orbit, zero-point or thermal term, and no vibrations were calculated. The free atom is in each method's lowest state, which needn't be the real atom's.", "search": "The learned potentials PET-MAD-S v1.6.0 and PET-OMat-S v1.0.0 (with D3) and a third one relaxed 350 random, grown and altered starts, and any that split or came within 4.3 Å of its periodic image was dropped. r²SCAN+rVV10 at 450 eV on a 1×1 k-mesh shifted off Γ began to relax 14 of their low structures, and went on with 7, of which 4 had the full settings. A potential also chose some of the relaxations' steps, but every structure here ends on DFT's own forces (at most 0.06 eV/Å, or 0.08 in the other relaxed methods).", "definitions": "A cluster is heaped if an atom sits on top of others, or stands over 1.2 Å above one and clearly further from the slab, so an upright one counts. Any other is called flat, and can be tilted, puckered or even three-dimensional. Either may be a saddle. One under which a bond of the slab has parted counts apart, as reacted. Reactions, alloying and defects weren't searched for. But for their difference, the energies are of the lower of flat and heaped, and a positive binding is a gain.", "known_errors": "This method missed our own marks against measurements. In r²SCAN+rVV10, dimers' binding on metals had a median error of 47% (0.09 eV; always guessing the measured median gives 34%), too strong in 6 of 14, with the right sign in 10 of 11 changes over 0.1 eV. Lone atoms' binding, nearly all on metals, had a median error of 26% (0.53 eV; always guessing the measured median gives 15%), too strong in 21 of 26, with the right sign in 48 of 62 changes over 0.1 eV. Whether the flat cluster of six is the lower gave the observed wetting in 50 of 59 pairs, and wrongly said 'wets' in 9 and 'does not wet' in 0, while guessing that metals alone are wetted gets 50. No nitride, silica or passivated face was among these. A search of twice the effort from another seed, on 25 random pairs of this sort, ended over 0.1 eV lower for 8 of 129 structures and as much higher for 1 (by at most 1.2 eV, or 11% of that one's binding against free atoms). It found 6 forms that the first hadn't, and missed 3. With a denser mesh (and a metal one layer thicker) or a wider sheet, the binding per atom of 12 clusters of four against free atoms moved by at most 0.09 eV (2%). Heaped less flat moved by at most 0.11 eV (10% of its mean size), but for one case whose new search missed the lowest heap, by 2.0 eV.", "energies_eV": {"binding per atom, against lone adatoms": {"r²SCAN+rVV10": 0.04, "PBEsol": 0.06, "rev-vdW-DF2": 0.0, "HSE06+D3(BJ)": 0.02}, "binding of the last atom, against a lone adatom": {"r²SCAN+rVV10": 0.07, "PBEsol": 0.12, "rev-vdW-DF2": 0.0, "HSE06+D3(BJ)": 0.04}, "energy per atom over the bulk metal": {"r²SCAN+rVV10": 1.51, "PBEsol": 1.49, "rev-vdW-DF2": 0.99}, "binding per atom, against free atoms": {"r²SCAN+rVV10": 0.18, "PBEsol": 0.09, "rev-vdW-DF2": 0.12, "HSE06+D3(BJ)": 0.26}}, "agreement_on_the_sign": {"binding per atom, against lone adatoms": "too close to tell, as a value is within 0.04 eV of zero"}, "forms_not_found": {"heaped": "Of the heaped structures that r²SCAN+rVV10 followed, 7 became flat."}, "structures_in_r²SCAN+rVV10": {"surface_cell_ang": [[12.86, 0.0], [-2.05, 12.69]], "flat": {"shape": "a line", "raised_atoms": 0, "distances_between_neighbours_ang": [2.93], "each_atom's_nearest_in_the_slab_ang": ["F 3.49", "F 3.49"], "heights_over_the_clean_slab's_highest_atom_but_H_ang": [1.18, 1.6], "largest_move_of_a_slab_atom_but_H_ang": 0.03, "bader_charge_e": 0.08, "atoms'_Hirshfeld_moments_muB": [0.0, 0.0], "moment_of_the_cell_muB": 0.0, "highest_filled_and_lowest_empty_level_on_the_mesh_from_the_vacuum_eV": [-5.5, -2.35], "binding_within_the_cluster_lifted_off_and_frozen_eV": 0.08, "binding_of_that_frozen_cluster_to_the_slab_eV": 0.27, "distance_to_its_periodic_image_ang": 10.0, "atoms_from_its_middle_ang": ["Zn 0.38 -1.40 -0.21", "Zn -0.38 1.40 0.21"], "nearest_slab_atoms_ang": ["F 2.40 0.93 -1.85", "O -1.63 -0.14 -2.79", "F -1.36 4.11 -1.86", "O 2.11 -3.34 -2.79", "F 0.59 -4.88 -1.39", "O -0.50 2.19 -3.38", "F -3.13 -1.67 -1.38", "O -0.50 -3.42 -3.24", "O 0.83 -0.02 -3.72", "Si 0.80 -4.27 -2.82"]}}, "states_in_HSE06+D3(BJ)": {"flat": {"moment_of_the_cell_muB": 0.0, "highest_filled_and_lowest_empty_level_on_the_mesh_from_the_vacuum_eV": [-5.51, -2.08]}, "clean slab": {"band_edges_from_the_vacuum_on_a_2x2_mesh_through_Gamma_eV": [-10.29, -2.06]}}, "lone_adatom": {"binding_against_the_free_atom_eV": {"r²SCAN+rVV10": 0.14, "PBEsol": 0.03, "rev-vdW-DF2": 0.11, "HSE06+D3(BJ)": 0.24}, "in_r²SCAN+rVV10": {"each_atom's_nearest_in_the_slab_ang": ["F 3.54"], "heights_over_the_clean_slab's_highest_atom_but_H_ang": [1.25], "largest_move_of_a_slab_atom_but_H_ang": 0.02, "bader_charge_e": 0.05, "atoms'_Hirshfeld_moments_muB": [0.0], "moment_of_the_cell_muB": 0.0, "highest_filled_and_lowest_empty_level_on_the_mesh_from_the_vacuum_eV": [-6.4, -2.27]}}, "free_atom's_unpaired_electrons": {"r²SCAN+rVV10": 0.0, "PBEsol": 0.0, "rev-vdW-DF2": 0.0, "HSE06+D3(BJ)": 0.0}, "bulk_metal_cohesive_energy_eV": {"r²SCAN+rVV10": 1.69, "PBEsol": 1.58, "rev-vdW-DF2": 1.1}, "clean_slab_in_r²SCAN+rVV10": {"band_edges_from_the_vacuum_on_a_2x2_mesh_through_Gamma_eV": [-9.39, -2.32]}, "run_times": ["relaxations with a learned potential, and not DFT, 4 runs (105 to 106 atoms): 1 to 8 s each on one shared H100.", "search for a cluster's structures on the learned potential PET-MAD-S v1.6.0, 2 runs (105 to 106 atoms): 153 to 801 s each on 8 vCPUs (AMD EPYC, Intel Xeon).", "search for a cluster's structures on the learned potential PET-OMat-S v1.0.0, 2 runs (105 to 106 atoms): 225 to 336 s each on 8 vCPUs (Intel Xeon).", "r²SCAN+rVV10 points of a first look at a cluster (first steps chosen on PET-MAD-S v1.6.0, corrected to them), in the DFT code, 8 runs (105 to 106 atoms): 61 to 161 s each on 8 vCPUs (AMD EPYC, AMD EPYC 9755, Intel Xeon).", "r²SCAN+rVV10 points of a first look at a cluster (first steps chosen on PET-OMat-S v1.0.0, corrected to them), in the DFT code, 11 runs (105 to 106 atoms): 65 to 177 s each on 8 vCPUs (AMD EPYC, AMD EPYC 9755, Intel Xeon).", "r²SCAN+rVV10 points that relax a cluster (first steps chosen on PET-MAD-S v1.6.0, corrected to them), in the DFT code, 6 runs (105 to 106 atoms): 33 to 402 s each on 8 vCPUs (AMD EPYC, Intel Xeon).", "r²SCAN+rVV10 points that relax a cluster (first steps chosen on PET-OMat-S v1.0.0, corrected to them), in the DFT code, 2 runs (106 atoms): 125 to 516 s each on 8 vCPUs (AMD EPYC, Intel Xeon).", "r²SCAN+rVV10 points that relax a cluster, with the search for lower states (first steps chosen on PET-MAD-S v1.6.0, corrected to them), in the DFT code, 3 runs (106 atoms): 388 to 483 s each on 16 vCPUs (AMD EPYC, Intel Xeon).", "r²SCAN+rVV10 points that relax a cluster, with the search for lower states (first steps chosen on PET-OMat-S v1.0.0, corrected to them), in the DFT code (106 atoms): 202 s on 16 vCPUs (AMD EPYC).", "PBEsol points that relax a cluster, with the search for lower states (first steps chosen on PET-MAD-S v1.6.0, corrected to them), in the DFT code (106 atoms): 169 s on 16 vCPUs (Intel Xeon).", "rev-vdW-DF2 points that relax a cluster, with the search for lower states (first steps chosen on PET-MAD-S v1.6.0, corrected to them), in the DFT code (106 atoms): 166 s on 16 vCPUs (AMD EPYC).", "HSE06+D3(BJ) single point of a cluster on its slab, with the search for lower states, in the DFT code, 2 runs (105 to 106 atoms): 655 to 842 s each on 32 vCPUs (AMD EPYC).", "r²SCAN+rVV10 single points of a cluster lifted off its slab, with the search for lower states, in the DFT code (2 atoms): 68 s on 8 vCPUs (Intel Xeon).", "r²SCAN+rVV10 relaxation of a clean slab (104 atoms): 128 s on 16 vCPUs (AMD EPYC).", "test of whether clusters break a slab's bonds, on the learned potential PET-MAD-S v1.6.0 (108 atoms): 193 s on 4 vCPUs (AMD EPYC).", "test of whether clusters break a slab's bonds, on the learned potential PET-OMat-S v1.0.0 (108 atoms): 142 s on 4 vCPUs (Intel Xeon).", "drawing of a cluster's random starts, 14 runs (105 to 110 atoms): 3 to 4 s each on 4 vCPUs (AMD EPYC, Intel Xeon).", "r²SCAN+rVV10 points of a first look at a cluster, in the DFT code, 3 runs (105 atoms): 54 to 63 s each on 8 vCPUs (AMD EPYC, AMD EPYC 9755).", "r²SCAN+rVV10 points that relax a cluster, in the DFT code (105 atoms): 199 s on 8 vCPUs (Intel Xeon).", "r²SCAN+rVV10 points that relax a cluster, with the search for lower states, in the DFT code, 2 runs (105 atoms): 230 to 411 s each on 16 vCPUs (Intel Xeon).", "PBEsol relaxation of a clean slab, 2 runs (104 atoms): 28 to 77 s each on 16 vCPUs (AMD EPYC).", "PBEsol points that relax a cluster, with the search for lower states, in the DFT code (105 atoms): 90 s on 16 vCPUs (AMD EPYC).", "rev-vdW-DF2 relaxation of a clean slab, 2 runs (104 atoms): 52 to 108 s each on 16 vCPUs (AMD EPYC).", "rev-vdW-DF2 points that relax a cluster, with the search for lower states, in the DFT code (105 atoms): 134 s on 16 vCPUs (AMD EPYC).", "r²SCAN+rVV10 single point of a clean slab, with the search for lower states, in the DFT code (104 atoms): 101 s on 16 vCPUs (AMD EPYC).", "r²SCAN+rVV10 states of a free atom in the DFT code (1 atoms): 24 s on 8 vCPUs (AMD EPYC).", "r²SCAN+rVV10 relaxation of a bulk metal in the DFT code (2 atoms): 16 s on 8 vCPUs (AMD EPYC).", "r²SCAN+rVV10 single point of a clean slab, for its band edges, in the DFT code (104 atoms): 9 s on one H200.", "PBEsol single point of a clean slab, with the search for lower states, in the DFT code (104 atoms): 59 s on 16 vCPUs (AMD EPYC).", "PBEsol states of a free atom in the DFT code (1 atoms): 13 s on 8 vCPUs (AMD EPYC).", "PBEsol relaxation of a bulk metal in the DFT code (2 atoms): 9 s on 8 vCPUs (AMD EPYC).", "rev-vdW-DF2 single point of a clean slab, with the search for lower states, in the DFT code (104 atoms): 75 s on 16 vCPUs (AMD EPYC).", "rev-vdW-DF2 states of a free atom in the DFT code (1 atoms): 20 s on 8 vCPUs (AMD EPYC).", "rev-vdW-DF2 relaxation of a bulk metal in the DFT code (2 atoms): 12 s on 8 vCPUs (AMD EPYC).", "HSE06+D3(BJ) single point of a clean slab, with the search for lower states, in the DFT code (104 atoms): 43 s on one H200.", "HSE06+D3(BJ) states of a free atom in the DFT code (1 atoms): 50 s on 8 vCPUs (AMD EPYC).", "HSE06+D3(BJ) single point of a clean slab, for its band edges, in the DFT code (104 atoms): 10 s on one H100."]}